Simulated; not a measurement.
{"formula": "BaCaZnAs2", "space_group": "Cmc2_1", "property": "lattice thermal conductivity", "of": {"temperature_K": 300}, "method": {"name": "the phonons' Boltzmann equation with three-phonon, four-phonon and isotope scattering, and wave-like tunnelling between branches, on forces from r²SCAN+rVV10", "program": "The DFT code, phono3py 4.13 and FourPhonon 1.3, with our own scripts for the force constants", "known_error": "In our test of r²SCAN near 300 K on 44 crystals that are bonded in three dimensions, it lay typically 13% above single crystals' measured values and 50% above polycrystals', and one in ten was off by a factor of 2."}, "notes": ["The crystal is taken as perfectly ordered, and any mixing of its elements on one kind of site, as in a solid solution, would usually lower the conductivity, and greatly if their masses differ widely.", "The conductivity is a mean over directions, for the perfect lattice as it is at 0 K, whether or not that survives to this temperature.", "The force constants were fitted to the forces in 142 randomly displaced supercells, with Born charges found by perturbation theory with r²SCAN.", "The strongest bonds set the cubic forces' share, which says little of a loosely held atom.", "The carriers' medians are weighted by the heat that each mode carries, and that of the free path needn't be the product of the other two. These medians follow whichever modes still carry the heat, so more scattering can raise them.", "Branches are counted from the lowest at each wavevector.", "The phonons' mesh has 810 wavevectors, and a listed mode's share of the heat is that of all its equivalent wavevectors together. The modes nearest Γ also stand for the longer waves that the mesh misses, so their shares, and those of the lowest frequencies, depend on the mesh.", "Tunnelling between branches is in the conductivity, and is left out of the shares of the heat and of the medians.", "An element's sites are numbered in the order in which the structure lists them.", "Wavevectors q are in the reciprocal axes of the conventional cell. After ≡ comes the shortest equivalent one."], "caution": "The crystal's structure or ground state is in some doubt; see the notes after the results.", "structure": {"cell": {"a": 4.327, "b": 17.239, "c": 7.05}, "sites": [["Ba", "4a", 0, 0.2016, 0], ["Ca", "4a", 0, 0.023, 0.2969], ["Zn", "4a", 0, 0.4111, 0.1373], ["As", "4a", 0, 0.1578, 0.5457], ["As", "4a", 0, 0.4442, 0.5086]], "relaxed_in": "r²SCAN+rVV10", "starting_structure": "a guess, made by putting other elements into another crystal's structure, and relaxing or resizing it with learned potentials"}, "values": {"conductivity_W_per_m_K": 2.3, "conductivity_by_axis_W_per_m_K": {"a": 3.1, "b": 1.8, "c": 2.0}, "isotopically_pure_conductivity_W_per_m_K": 2.3, "conductivity_in_100_nm_grains_W_per_m_K": 1.6, "conductivity_by_axis_within_one_100_nm_grain_W_per_m_K": {"a": 2.2, "b": 1.2, "c": 1.5}, "frequency_below_which_heat_is_carried_in_100_nm_grains_cm-1": {"50%": 54, "90%": 141}, "percent_of_heat_by_the_lowest_three_branches_in_100_nm_grains": 62, "lattice_thermal_diffusivity_mm2_per_s": 1.5, "isochoric_heat_capacity_MJ_per_m3_K": 1.51, "heat_carriers": {"median_free_path_nm": 28, "median_speed_km_per_s": 2.1, "median_lifetime_ps": 11, "percent_of_heat_capacity_that_carries_half_the_heat": 0.92}, "frequency_below_which_heat_is_carried_cm-1": {"50%": 43, "90%": 128}, "percent_of_heat_by_frequency_cm-1": {"0 to 20": 15, "20 to 40": 32, "40 to 60": 23, "60 to 80": 12, "80 to 100": 5, "100 to 120": 3, "120 to 140": 4, "140 to 160": 2, "over 160": 5}, "percent_of_heat_by_branch": {"1": 19, "2": 25, "3": 29, "4": 4, "5": 3, "6": 2, "7 to 30": 19}, "modes_that_carry_the_most_heat": [{"branch": 3, "at": "q = (1/15, 0, 0)", "equivalent_wavevectors": 2, "frequency_cm-1": 24, "speed_km_per_s": 4.5, "lifetime_ps": 72, "percent_of_heat": 4.2}, {"branch": 3, "at": "q = (0, 0, 1/9)", "equivalent_wavevectors": 2, "frequency_cm-1": 20, "speed_km_per_s": 3.5, "lifetime_ps": 77, "percent_of_heat": 2.9}, {"branch": 3, "at": "q = (1/15, 1/3, 1/9)", "equivalent_wavevectors": 8, "frequency_cm-1": 43, "speed_km_per_s": 4.2, "lifetime_ps": 13, "percent_of_heat": 2.5}, {"branch": 3, "at": "q = (0, 1/3, 1/9)", "equivalent_wavevectors": 4, "frequency_cm-1": 33, "speed_km_per_s": 3.9, "lifetime_ps": 26, "percent_of_heat": 2.4}, {"branch": 3, "at": "q = (1/15, 0, 1/9)", "equivalent_wavevectors": 4, "frequency_cm-1": 31, "speed_km_per_s": 4.0, "lifetime_ps": 26, "percent_of_heat": 2.3}, {"branch": 2, "at": "q = (1/15, 1/3, 1/9)", "equivalent_wavevectors": 8, "frequency_cm-1": 24, "speed_km_per_s": 2.4, "lifetime_ps": 36, "percent_of_heat": 2.2}, {"branch": 3, "at": "q = (0, 1/3, 0)", "equivalent_wavevectors": 2, "frequency_cm-1": 28, "speed_km_per_s": 4.2, "lifetime_ps": 30, "percent_of_heat": 2.1}, {"branch": 1, "at": "q = (1/15, 0, 0)", "equivalent_wavevectors": 2, "frequency_cm-1": 13, "speed_km_per_s": 2.5, "lifetime_ps": 88, "percent_of_heat": 1.6}], "heat_capacity_weighted_anharmonic_linewidth_percent_of_frequency": 1.8, "cubic_forces_at_classical_thermal_displacements_percent_of_harmonic": 19, "four_phonon_percent_of_heat_carrying_phonons_scattering": 6, "tunnelling_percent_of_conductivity": 5}, "ground_state": {"method": "r²SCAN+rVV10", "program": "dft", "energy_above_hull_meV_per_atom": 0, "magnetic_order": "none"}, "notes_on_the_results": {"notes": ["The conductivity would be 7% higher without four-phonon scattering, and 1% lower in the relaxation-time approximation.", "Our own correction for the longest sound waves, which phono3py's mesh samples poorly, gives 12% of the conductivity.", "The grains' walls are taken to scatter every phonon. The conductivity in grains includes 0.12 W/(m K) of tunnelling, which was calculated again with the walls' scattering added to the modes' widths. The values by axis within one grain include tunnelling.", "Tunnelling isn't calculated again for the mean values without four-phonon scattering and with one isotope of each element, but is held at 0.12 W/(m K).", "By the fitted force constants, the lowest optical mode at Γ is 65 cm⁻¹, with 72% of its kinetic energy on Ba, 14% on As and 12% on Zn; and the lowest mode of the waves that double the cell, at the zone-boundary point q = (1, 0, 0) ≡ (0, 1, 0), is 36 cm⁻¹, moving the atoms mostly along c, with 48% of its kinetic energy on As (28% on As2 and 19% on As1), 30% on Zn and 14% on Ca. Under 40 cm⁻¹ the fit can be off by tens of cm⁻¹, and can hide a weak instability. A mode can be low because its atoms are heavy, so these shares needn't show which atom is held most loosely.", "A separate calculation of its harmonic spectrum, by frozen waves, found no imaginary mode at its own wavevectors.", "The remaining notes are on the crystal's structure and ground state.", "At its size, the gap in r²SCAN+rVV10 is typically 20 to 40% too narrow, by our tests, and can be under half the real one."]}, "run_times": {"this_property": ["Drawing of randomly displaced supercells: 2 s on 4 vCPUs (AMD EPYC).", "r²SCAN+rVV10 single point, 144 runs: from 5 s (30 atoms, 2×2×2 k-mesh) to 38 s (50 atoms, 24 k-points) on 16 vCPUs (AMD EPYC), summing to 28 min.", "r²SCAN+rVV10 single point, 2 runs (40 atoms, 4 k-points): 24 to 26 s each on 4 vCPUs (Intel Xeon).", "r²SCAN DFPT permittivity and Born charges with their ground state (10 atoms, 120 k-points, further k-points of its own for the field's response): 68 s on 16 vCPUs (AMD EPYC).", "phono3py and FourPhonon, phonon Boltzmann transport with three-phonon scattering and randomly sampled four-phonon processes, after a fit of force constants to given forces (10 atoms, 810 three-phonon q-points): 3.8 min on 16 vCPUs (AMD EPYC).", "Together these used 8.8 vCPU-hours."]}}